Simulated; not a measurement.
{"material": "P6₃/mmc Ru(0001) on P6₃/mmc MoSe₂(0001)", "family": "metals on semiconductors and insulators", "design": {"substrate": "MoSe2", "film": "Ru", "fit": 1}, "method": "One abrupt interface between two stoichiometric slabs in vacuum, at 0 K, with the film strained to the substrate. Indices are on the axes of each space group's standard setting. Each crystal was relaxed beforehand in r²SCAN+rVV10 in VASP. The learned potential PET-MAD ranked its faces and endings, and with D3 chose the arrangement, and but for magnetic metals and some other magnets set the film's thinning and inner displacements and each slab's far face, which DFT holds as they are. r²SCAN+rVV10 in our DFT code (PAW, 480 eV, dipole correction) relaxed up to 6 Å on each side of the interface, and the same atoms of each slab alone, for up to three pairs of endings. The values are those of the pair with the highest work of separation less the cost of its two cuts, which is the potential's less what the bare slabs gain in DFT. Band edges are those of the unstrained bulk crystals in HSE06, plus any spin–orbit shift from r²SCAN in VASP, lined up by the atoms' potentials in each slab's middle, and followed to the interface along any field there.", "check_against_measurements": {"summary": "The barriers were compared with published measurements on 249 pairs, whatever face was measured and with a pair's two barriers related by its measured gap, and were 0.45 eV off for electrons and 0.53 for holes (root mean square), with the largest misses on wide gaps. Their differences between two substrates under one metal beat predicting none, though for electrons only narrowly without the gaps of over 5 eV, but those between two metals on one substrate didn't: they were 0.44 eV off against 0.38, though 70% of those measured at 0.2 eV or more had the right sign. The works were compared with those of 62 pairs, mostly from liquid drops on ceramics or glass and then raised by 28% (the median by which the solid metals' calculated surface energies exceed their liquids' measured surface tensions), and were 0.76 J/m² too high on average, most of all on nitrides, SiC and diamond, and their differences were worse than predicting none (1.04 against 0.54 J/m²). The dipole is unchecked. Where two metals' barriers were calculated to differ by 0.65 eV or more, the measured difference was typically a third of that, so a ranking of metals is the calculation's, and may not hold in real contacts. The 25 electron barriers that were calculated at 0.6 eV or less, with 1.5 eV or more for holes, were 0.5 eV too low on average. About a fifth of the library was added after this comparison: most of its magnets, ordered alloys and semimetals, every crystal of over 24 atoms, and those with Pr, Nd or a noble gas. Eleven electron barriers with those metals, seven of them Cr's, were then 0.77 eV off, or 0.43 without Cr on BN, which was 2.2 eV too low. Three more were stopped unfinished.", "properties": {"electron barrier": {"bar": "missed, with an error in a change of substrate of 0.63 eV, against a bar of 0.40 and 1.31 for predicting no change", "least_change_taken_as_resolved": "0.65 eV"}, "hole barrier": {"bar": "missed, with an error in a change of substrate of 0.80 eV, against a bar of 0.40 and 1.71 for predicting no change", "least_change_taken_as_resolved": "0.8 eV"}}, "failed": {"a barrier's change between two metals on one substrate": "an error of 0.44 eV, against a bar of 0.40 and 0.38 for predicting no change", "work of separation": "an error in a change of 1.04 J/m², against a bar of 0.45 and 0.54 for predicting no change"}}, "known_limit": "Against measurements of liquid metals on crystals with a gap, this method's works of separation did worse than predicting no change. They are those of ideal, clean faces, and can be many times the measured ones, above all on diamond, SiC and nitrides.", "warnings": ["Nothing tests how far the two crystals would react in time, or whether this interface could be grown. Other faces, endings or oxygen contents can give very different values."], "substrate": {"formula": "MoSe2", "space_group": "P6_3/mmc", "lattice_lengths_A": [3.31, 3.31, 13.126], "face": "(0001)", "cells_in_the_ending": 1, "outer_planes_before_relaxing": "Se, Mo at 1.7 Å", "on_the_relaxed_bare_face": "each element's outermost atom lies at a depth of 0.0 Å for Se and 1.7 Å for Mo", "hse06_gap_eV": 1.4, "r2scan_rvv10_gap_without_spin_orbit_coupling_eV": 1.0, "spin_orbit_coupling_included": true, "bare_ionisation_energy_eV": 5.4, "bare_electron_affinity_eV": 4.0}, "film": {"formula": "Ru", "space_group": "P6_3/mmc", "lattice_lengths_A": [2.699, 2.699, 4.267], "face": "(0001)", "cells_in_the_ending": 1, "outer_planes_before_relaxing": "Ru, Ru at 2.1 Å", "note": "The lattice lengths are the unstrained crystal's, and the bare levels the strained film's.", "bare_work_function_eV": 5.06}, "fit": "13 cells of Ru(0001) on 9 of MoSe₂(0001), with [52-70] along [11-20], in 85.4 Å² and 186 atoms; the film is strained by +2.0% and +2.0% in the plane and −0.9% along its normal", "values": {"electron_barrier_eV": 0.63, "hole_barrier_eV": 0.77, "work_of_separation_J_per_m2": 1.45, "shortest_distance_across_A": 2.48, "interface_dipole_eV": 0.44}, "standard_errors": {}, "definitions": {"electron_barrier_eV": "The substrate's conduction edge less the Fermi level.", "hole_barrier_eV": "The Fermi level less the substrate's valence edge.", "work_of_separation_J_per_m2": "The energy to part the interface into two relaxed slabs, with the film still strained.", "shortest_distance_across_A": "The shortest distance between an atom of the substrate and one of the film.", "interface_dipole_eV": "How far joining raises the film's levels against the substrate's, from where a common vacuum level puts them."}, "search": ["the learned potential PET-MAD, with D3's dispersion, relaxed 32 placings, and has a work of separation of 1.67 J/m² for this one", "MoSe₂ ends, before relaxing and in one cell of its face, in Se, Mo at 1.7 Å", "Ru ends, before relaxing and in one cell of its face, in Ru, Ru at 2.1 Å"], "other_endings": [], "bonding": "shortest distance across 2.48 Å (Ru–Se, the film's atom first); contacts within 1.17 times their covalent radii and 0.7 Å of both atoms' shortest: Ru–Se 17.6 per nm² at 2.48–3.09 Å", "structure": {"cell_A": [[9.93, 0.0, 0.0], [-4.965, 8.6, 0.0], [0.0, 0.0, 50.4]], "symbols": "Se Mo Se Se Mo Se Se Mo Se Se Mo Se Se Mo Se Se Mo Se Se Mo Se Se Mo Se Se Mo Se Se Mo Se Se Mo Se Se Mo Se Se Mo Se Se Mo Se Se Mo Se Se Mo Se Se Mo Se Se Mo Se Se Mo Se Se Mo Se Se Mo Se Se Mo Se Se Mo Se Se Mo Se Se Mo Se Se Mo Se Se Mo Se Se Mo Se Se Mo Se Se Mo Se Se Mo Se Se Mo Se Se Mo Se Se Mo Se Se Mo Se Se Mo Se Ru Ru Ru Ru Ru Ru Ru Ru Ru Ru Ru Ru Ru Ru Ru Ru Ru Ru Ru Ru Ru Ru Ru Ru Ru Ru Ru Ru Ru Ru Ru Ru Ru Ru Ru Ru Ru Ru Ru Ru Ru Ru Ru Ru Ru Ru Ru Ru Ru Ru Ru Ru Ru Ru Ru Ru Ru Ru Ru Ru Ru Ru Ru Ru Ru Ru Ru Ru Ru Ru Ru Ru Ru Ru Ru Ru Ru Ru", "substrate_atoms": 108, "positions_from_the_learned_potential_A": [[1.66, 0.96, 7.28], [0.0, 1.91, 8.94], [1.66, 0.95, 10.59], [0.0, 1.91, 13.87], [1.66, 0.96, 15.53], [0.0, 1.91, 17.19], [1.66, 0.96, 20.43], [0.0, 1.91, 22.09], [1.66, 0.96, 23.75], [-0.0, 1.91, 27.02], [1.66, 0.97, 28.65], [0.03, 1.92, 30.39], [0.0, 3.82, 7.28], [-1.65, 4.78, 8.94], [0.0, 3.82, 10.59], [-1.66, 4.78, 13.87], [0.0, 3.82, 15.53], [-1.66, 4.78, 17.19], [0.0, 3.82, 20.43], [-1.66, 4.78, 22.09], [0.0, 3.82, 23.75], [-1.66, 4.77, 27.01], [-0.0, 3.81, 28.66], [-1.69, 4.78, 30.38], [-1.65, 6.69, 7.28], [-3.31, 7.64, 8.94], [-1.65, 6.69, 10.59], [-3.31, 7.64, 13.87], [-1.66, 6.69, 15.53], [-3.31, 7.64, 17.19], [-1.66, 6.69, 20.43], [-3.31, 7.64, 22.09], [-1.66, 6.69, 23.75], [-3.3, 7.67, 26.98], [-1.68, 6.68, 28.65], [-3.37, 7.67, 30.3], [4.97, 0.96, 7.28], [3.31, 1.91, 8.94], [4.97, 0.95, 10.59], [3.31, 1.91, 13.87], [4.96, 0.96, 15.53], [3.31, 1.91, 17.19], [4.96, 0.96, 20.43], [3.31, 1.91, 22.09], [4.96, 0.96, 23.75], [3.34, 1.88, 26.98], [4.99, 0.93, 28.65], [3.37, 1.94, 30.3], [3.31, 3.82, 7.28], [1.66, 4.78, 8.94], [3.31, 3.82, 10.59], [1.66, 4.78, 13.87], [3.31, 3.82, 15.53], [1.66, 4.78, 17.19], [3.31, 3.82, 20.43], [1.66, 4.78, 22.09], [3.31, 3.82, 23.75], [1.63, 4.74, 26.96], [3.34, 3.81, 28.58], [1.71, 4.75, 30.24], [1.66, 6.69, 7.28], [0.0, 7.64, 8.94], [1.66, 6.69, 10.59], [0.0, 7.64, 13.87], [1.66, 6.69, 15.53], [0.0, 7.64, 17.19], [1.66, 6.69, 20.43], [0.0, 7.64, 22.09], [1.66, 6.69, 23.75], [-0.03, 7.62, 26.99], [1.64, 6.65, 28.59], [0.0, 7.56, 30.32], [8.28, 0.96, 7.28], [6.62, 1.91, 8.94], [8.28, 0.95, 10.59], [6.62, 1.91, 13.87], [8.27, 0.96, 15.53], [6.62, 1.91, 17.19], [8.27, 0.96, 20.43], [6.62, 1.91, 22.09], [8.27, 0.96, 23.75], [6.63, 1.89, 27.02], [8.28, 0.95, 28.66], [6.62, 1.88, 30.39], [6.62, 3.82, 7.28], [4.97, 4.78, 8.94], [6.62, 3.82, 10.59], [4.96, 4.78, 13.87], [6.62, 3.82, 15.53], [4.96, 4.78, 17.19], [6.62, 3.82, 20.43], [4.96, 4.78, 22.09], [6.62, 3.82, 23.75], [5.0, 4.77, 26.95], [6.62, 3.81, 28.65], [4.95, 4.82, 30.24], [4.97, 6.69, 7.28], [3.31, 7.64, 8.94], [4.97, 6.69, 10.59], [3.31, 7.64, 13.87], [4.96, 6.69, 15.53], [3.31, 7.64, 17.19], [4.96, 6.69, 20.43], [3.31, 7.64, 22.09], [4.96, 6.69, 23.75], [3.29, 7.66, 26.96], [4.95, 6.7, 28.58], [3.27, 7.59, 30.25], [3.68, 4.11, 43.12], [2.15, 4.55, 41.09], [3.68, 4.1, 38.96], [2.15, 4.55, 36.86], [3.67, 4.11, 34.72], [2.11, 4.57, 32.67], [1.01, 3.44, 43.12], [-0.52, 3.88, 41.09], [1.01, 3.44, 38.96], [-0.52, 3.88, 36.86], [1.01, 3.44, 34.73], [-0.54, 3.91, 32.71], [2.92, 1.46, 43.12], [1.39, 1.9, 41.09], [2.92, 1.46, 38.96], [1.39, 1.9, 36.87], [2.91, 1.46, 34.74], [1.36, 1.89, 32.7], [8.26, 2.78, 43.12], [6.73, 3.22, 41.09], [8.26, 2.78, 38.96], [6.73, 3.22, 36.86], [8.26, 2.78, 34.73], [6.72, 3.19, 32.71], [0.24, 0.8, 43.12], [8.64, 1.24, 41.09], [0.24, 0.8, 38.96], [8.64, 1.23, 36.86], [0.24, 0.78, 34.73], [8.67, 1.24, 32.71], [-2.81, 7.41, 43.12], [-4.34, 7.85, 41.09], [-2.81, 7.41, 38.96], [-4.34, 7.85, 36.87], [-2.81, 7.4, 34.75], [-4.28, 7.83, 32.69], [5.59, 2.12, 43.12], [4.06, 2.56, 41.09], [5.59, 2.12, 38.96], [4.06, 2.57, 36.87], [5.58, 2.13, 34.73], [4.01, 2.53, 32.69], [7.5, 0.14, 43.12], [5.97, 0.58, 41.09], [7.5, 0.14, 38.96], [5.97, 0.58, 36.87], [7.49, 0.13, 34.73], [5.97, 0.6, 32.7], [4.44, 6.75, 43.12], [2.92, 7.19, 41.09], [4.44, 6.75, 38.96], [2.92, 7.19, 36.86], [4.45, 6.74, 34.72], [2.95, 7.22, 32.67], [6.35, 4.77, 43.12], [4.82, 5.21, 41.09], [6.35, 4.77, 38.96], [4.82, 5.21, 36.86], [6.35, 4.77, 34.73], [4.84, 5.17, 32.67], [-0.14, 8.07, 43.12], [-1.67, 8.52, 41.09], [-0.14, 8.07, 38.96], [-1.67, 8.51, 36.87], [-0.13, 8.08, 34.75], [-1.67, 8.51, 32.74], [1.77, 6.09, 43.12], [0.24, 6.53, 41.09], [1.77, 6.09, 38.96], [0.25, 6.53, 36.87], [1.78, 6.09, 34.72], [0.24, 6.59, 32.7], [-0.9, 5.43, 43.12], [-2.43, 5.87, 41.09], [-0.9, 5.43, 38.96], [-2.43, 5.87, 36.87], [-0.89, 5.43, 34.73], [-2.41, 5.85, 32.7]], "relaxed_positions_A": [[1.66, 0.96, 7.28], [0.0, 1.91, 8.94], [1.66, 0.95, 10.59], [0.0, 1.91, 13.87], [1.66, 0.96, 15.53], [0.0, 1.91, 17.19], [1.66, 0.96, 20.43], [0.0, 1.91, 22.09], [1.66, 0.96, 23.75], [-0.0, 1.91, 27.01], [1.67, 0.96, 28.64], [0.04, 1.91, 30.39], [0.0, 3.82, 7.28], [-1.65, 4.78, 8.94], [0.0, 3.82, 10.59], [-1.66, 4.78, 13.87], [0.0, 3.82, 15.53], [-1.66, 4.78, 17.19], [0.0, 3.82, 20.43], [-1.66, 4.78, 22.09], [0.0, 3.82, 23.75], [-1.65, 4.77, 27.01], [0.0, 3.81, 28.67], [-1.7, 4.8, 30.37], [-1.65, 6.69, 7.28], [-3.31, 7.64, 8.94], [-1.65, 6.69, 10.59], [-3.31, 7.64, 13.87], [-1.66, 6.69, 15.53], [-3.31, 7.64, 17.19], [-1.66, 6.69, 20.43], [-3.31, 7.64, 22.09], [-1.66, 6.69, 23.75], [-3.3, 7.67, 26.97], [-1.68, 6.69, 28.64], [-3.36, 7.67, 30.32], [4.97, 0.96, 7.28], [3.31, 1.91, 8.94], [4.97, 0.95, 10.59], [3.31, 1.91, 13.87], [4.96, 0.96, 15.53], [3.31, 1.91, 17.19], [4.96, 0.96, 20.43], [3.31, 1.91, 22.09], [4.96, 0.96, 23.75], [3.34, 1.88, 26.97], [4.98, 0.93, 28.64], [3.37, 1.95, 30.31], [3.31, 3.82, 7.28], [1.66, 4.78, 8.94], [3.31, 3.82, 10.59], [1.66, 4.78, 13.87], [3.31, 3.82, 15.53], [1.66, 4.78, 17.19], [3.31, 3.82, 20.43], [1.66, 4.78, 22.09], [3.31, 3.82, 23.75], [1.63, 4.74, 26.95], [3.34, 3.81, 28.57], [1.71, 4.75, 30.26], [1.66, 6.69, 7.28], [0.0, 7.64, 8.94], [1.66, 6.69, 10.59], [0.0, 7.64, 13.87], [1.66, 6.69, 15.53], [0.0, 7.64, 17.19], [1.66, 6.69, 20.43], [0.0, 7.64, 22.09], [1.66, 6.69, 23.75], [-0.03, 7.63, 26.97], [1.64, 6.65, 28.59], [0.0, 7.57, 30.33], [8.28, 0.96, 7.28], [6.62, 1.91, 8.94], [8.28, 0.95, 10.59], [6.62, 1.91, 13.87], [8.27, 0.96, 15.53], [6.62, 1.91, 17.19], [8.27, 0.96, 20.43], [6.62, 1.91, 22.09], [8.27, 0.96, 23.75], [6.63, 1.9, 27.01], [8.27, 0.95, 28.67], [6.62, 1.88, 30.38], [6.62, 3.82, 7.28], [4.97, 4.78, 8.94], [6.62, 3.82, 10.59], [4.96, 4.78, 13.87], [6.62, 3.82, 15.53], [4.96, 4.78, 17.19], [6.62, 3.82, 20.43], [4.96, 4.78, 22.09], [6.62, 3.82, 23.75], [5.0, 4.77, 26.94], [6.62, 3.82, 28.65], [4.94, 4.82, 30.24], [4.97, 6.69, 7.28], [3.31, 7.64, 8.94], [4.97, 6.69, 10.59], [3.31, 7.64, 13.87], [4.96, 6.69, 15.53], [3.31, 7.64, 17.19], [4.96, 6.69, 20.43], [3.31, 7.64, 22.09], [4.96, 6.69, 23.75], [3.29, 7.67, 26.95], [4.95, 6.7, 28.58], [3.28, 7.59, 30.26], [3.68, 4.1, 43.13], [2.15, 4.54, 41.1], [3.68, 4.1, 38.96], [2.14, 4.56, 36.84], [3.67, 4.1, 34.74], [2.13, 4.57, 32.7], [1.01, 3.44, 43.13], [-0.52, 3.88, 41.1], [1.01, 3.44, 38.96], [-0.53, 3.89, 36.86], [1.0, 3.45, 34.74], [-0.53, 3.9, 32.73], [2.92, 1.46, 43.13], [1.39, 1.9, 41.1], [2.92, 1.46, 38.96], [1.37, 1.9, 36.85], [2.9, 1.46, 34.75], [1.36, 1.9, 32.73], [8.27, 2.78, 43.13], [6.74, 3.22, 41.1], [8.27, 2.78, 38.96], [6.73, 3.22, 36.86], [8.26, 2.78, 34.75], [6.73, 3.19, 32.73], [0.25, 0.8, 43.13], [8.65, 1.24, 41.1], [0.25, 0.8, 38.96], [8.64, 1.24, 36.86], [0.24, 0.79, 34.74], [8.67, 1.25, 32.74], [-2.81, 7.41, 43.13], [-4.34, 7.85, 41.1], [-2.81, 7.41, 38.96], [-4.34, 7.86, 36.85], [-2.8, 7.39, 34.75], [-4.28, 7.83, 32.72], [5.59, 2.12, 43.13], [4.06, 2.56, 41.1], [5.59, 2.12, 38.96], [4.05, 2.57, 36.85], [5.58, 2.13, 34.74], [4.01, 2.52, 32.71], [7.5, 0.14, 43.13], [5.97, 0.58, 41.1], [7.5, 0.13, 38.96], [5.96, 0.59, 36.85], [7.51, 0.15, 34.74], [5.96, 0.61, 32.73], [4.45, 6.75, 43.13], [2.92, 7.19, 41.1], [4.45, 6.75, 38.96], [2.91, 7.2, 36.84], [4.45, 6.74, 34.74], [2.94, 7.22, 32.7], [6.36, 4.77, 43.13], [4.83, 5.21, 41.1], [6.36, 4.76, 38.96], [4.82, 5.21, 36.84], [6.36, 4.75, 34.74], [4.84, 5.18, 32.69], [-0.14, 8.07, 43.13], [-1.66, 8.51, 41.1], [-0.14, 8.07, 38.96], [-1.68, 8.52, 36.85], [-0.13, 8.09, 34.75], [-1.67, 8.51, 32.75], [1.77, 6.09, 43.13], [0.25, 6.53, 41.1], [1.77, 6.09, 38.96], [0.24, 6.54, 36.85], [1.78, 6.1, 34.74], [0.24, 6.6, 32.72], [-0.9, 5.43, 43.13], [-2.43, 5.87, 41.1], [-0.9, 5.43, 38.96], [-2.44, 5.87, 36.85], [-0.89, 5.43, 34.74], [-2.4, 5.85, 32.73]], "largest_force_eV_per_A": 0.012}, "run_times": ["structure search with the learned potential PET-MAD and D3 (186 atoms): 177 s on 16 vCPUs (AMD EPYC).", "r²SCAN+rVV10 potentials and edges of a bulk crystal in our DFT code (6 atoms): 5 s on 16 vCPUs (AMD EPYC).", "HSE06 band edges of a bulk crystal in our DFT code (6 atoms): 9 s on 16 vCPUs (AMD EPYC).", "r²SCAN+rVV10 relaxation of a slab in our DFT code, 3 runs (78 to 186 atoms): 54 to 880 s each on 16 vCPUs (Intel Xeon).", "r²SCAN+rVV10 single point of a slab in our DFT code (186 atoms): 381 s on 60 vCPUs (AMD EPYC).", "r²SCAN+rVV10 single point of a slab in our DFT code, 2 runs (78 to 108 atoms): 40 to 237 s each on 16 vCPUs (AMD EPYC)."]}